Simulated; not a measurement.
{"material": "P4₂/mnm IrO₂(110) on P-3m1 ZrS₂(0001)", "family": "metals on semiconductors and insulators", "design": {"substrate": "ZrS2", "film": "IrO2", "fit": 1}, "method": "One abrupt interface between two stoichiometric slabs in vacuum, at 0 K, with the film strained to the substrate. Indices are on the axes of each space group's standard setting. Each crystal was relaxed beforehand in r²SCAN+rVV10 in VASP. The learned potential PET-MAD ranked its faces and endings, and with D3 chose the arrangement, and but for magnetic metals and some other magnets set the film's thinning and inner displacements and each slab's far face, which DFT holds as they are. r²SCAN+rVV10 in our DFT code (PAW, 480 eV, dipole correction) relaxed up to 6 Å on each side of the interface, and the same atoms of each slab alone, for up to three pairs of endings. The values are those of the pair with the highest work of separation less the cost of its two cuts, which is the potential's less what the bare slabs gain in DFT. Band edges are those of the unstrained bulk crystals in HSE06, plus any spin–orbit shift from r²SCAN in VASP, lined up by the atoms' potentials in each slab's middle, and followed to the interface along any field there.", "check_against_measurements": {"summary": "The barriers were compared with published measurements on 249 pairs, whatever face was measured and with a pair's two barriers related by its measured gap, and were 0.45 eV off for electrons and 0.53 for holes (root mean square), with the largest misses on wide gaps. Their differences between two substrates under one metal beat predicting none, though for electrons only narrowly without the gaps of over 5 eV, but those between two metals on one substrate didn't: they were 0.44 eV off against 0.38, though 70% of those measured at 0.2 eV or more had the right sign. The works were compared with those of 62 pairs, mostly from liquid drops on ceramics or glass and then raised by 28% (the median by which the solid metals' calculated surface energies exceed their liquids' measured surface tensions), and were 0.76 J/m² too high on average, most of all on nitrides, SiC and diamond, and their differences were worse than predicting none (1.04 against 0.54 J/m²). The dipole is unchecked. Where two metals' barriers were calculated to differ by 0.65 eV or more, the measured difference was typically a third of that, so a ranking of metals is the calculation's, and may not hold in real contacts. The 25 electron barriers that were calculated at 0.6 eV or less, with 1.5 eV or more for holes, were 0.5 eV too low on average. About a fifth of the library was added after this comparison: most of its magnets, ordered alloys and semimetals, every crystal of over 24 atoms, and those with Pr, Nd or a noble gas. Eleven electron barriers with those metals, seven of them Cr's, were then 0.77 eV off, or 0.43 without Cr on BN, which was 2.2 eV too low. Three more were stopped unfinished.", "properties": {"electron barrier": {"bar": "missed, with an error in a change of substrate of 0.63 eV, against a bar of 0.40 and 1.31 for predicting no change", "least_change_taken_as_resolved": "0.65 eV"}, "hole barrier": {"bar": "missed, with an error in a change of substrate of 0.80 eV, against a bar of 0.40 and 1.71 for predicting no change", "least_change_taken_as_resolved": "0.8 eV"}}, "failed": {"a barrier's change between two metals on one substrate": "an error of 0.44 eV, against a bar of 0.40 and 0.38 for predicting no change", "work of separation": "an error in a change of 1.04 J/m², against a bar of 0.45 and 0.54 for predicting no change"}}, "known_limit": "Against measurements of liquid metals on crystals with a gap, this method's works of separation did worse than predicting no change. They are those of ideal, clean faces, and can be many times the measured ones, above all on diamond, SiC and nitrides.", "warnings": ["Nothing tests how far the two crystals would react in time, or whether this interface could be grown. Other faces, endings or oxygen contents can give very different values."], "caution": "Some of these results are doubtful; see the notes after them.", "substrate": {"formula": "ZrS2", "space_group": "P-3m1", "lattice_lengths_A": [3.678, 3.678, 5.856], "face": "(0001)", "cells_in_the_ending": 1, "outer_planes_before_relaxing": "S, Zr at 1.4 Å, S at 2.9 Å", "on_the_relaxed_bare_face": "each element's outermost atom lies at a depth of 0.0 Å for S and 1.4 Å for Zr", "hse06_gap_eV": 1.67, "r2scan_rvv10_gap_without_spin_orbit_coupling_eV": 1.17, "spin_orbit_coupling_included": true, "bare_ionisation_energy_eV": 6.84, "bare_electron_affinity_eV": 5.17}, "film": {"formula": "IrO2", "space_group": "P4_2/mnm", "lattice_lengths_A": [4.47, 4.47, 3.159], "face": "(110)", "cells_in_the_ending": 1, "outer_planes_before_relaxing": "O, Ir₂O₂ at 1.2 Å, O at 2.4 Å", "on_the_relaxed_bare_face": "each element's outermost atom lies at a depth of 0.0 Å for O and 1.2 Å for Ir", "note": "The lattice lengths are the unstrained crystal's, and the bare levels the strained film's.", "bare_work_function_eV": 6.07}, "fit": "4 cells of IrO₂(110) on 7 of ZrS₂(0001), with [001] along [1-100], in 82.0 Å² and 180 atoms; the film is strained by +1.8% and +0.8% in the plane and −0.2% along its normal", "values": {"electron_barrier_eV": 0.2, "hole_barrier_eV": 1.47, "work_of_separation_J_per_m2": 0.71, "shortest_distance_across_A": 1.62, "interface_dipole_eV": 0.7}, "standard_errors": {"electron_barrier_eV": 0.2, "hole_barrier_eV": 0.2, "interface_dipole_eV": 0.2}, "definitions": {"electron_barrier_eV": "The substrate's conduction edge less the Fermi level.", "hole_barrier_eV": "The Fermi level less the substrate's valence edge.", "work_of_separation_J_per_m2": "The energy to part the interface into two relaxed slabs, with the film still strained.", "shortest_distance_across_A": "The shortest distance between an atom of the substrate and one of the film.", "interface_dipole_eV": "How far joining raises the film's levels against the substrate's, from where a common vacuum level puts them.", "standard_errors": "Rough allowances for tied endings, a field in a slab, charge in r²SCAN's bands or a semimetal's gap on the k-mesh. They aren't statistical, and leave out the method's own error."}, "search": ["the learned potential PET-MAD, with D3's dispersion, relaxed 32 placings, and has a work of separation of 0.68 J/m² for this one", "ZrS₂ ends, before relaxing and in one cell of its face, in S, Zr at 1.4 Å, S at 2.9 Å", "IrO₂ ends, before relaxing and in one cell of its face, in O, Ir₂O₂ at 1.2 Å, O at 2.4 Å"], "other_endings": [], "bonding": "shortest distance across 1.62 Å (O–S, the film's atom first); contacts within 1.17 times their covalent radii and 0.7 Å of both atoms' shortest: O–S 1.2 per nm² at 1.62 Å, O–Zr 1.2 per nm² at 2.00 Å, Ir–S 4.9 per nm² at 2.46–2.51 Å", "structure": {"cell_A": [[0.0, 6.37, 0.0], [-12.873, -3.185, 0.0], [0.0, 0.0, 48.0]], "symbols": "S Zr S S Zr S S Zr S S Zr S S Zr S S Zr S S Zr S S Zr S S Zr S S Zr S S Zr S S Zr S S Zr S S Zr S S Zr S S Zr S S Zr S S Zr S S Zr S S Zr S S Zr S S Zr S S Zr S S Zr S S Zr S S Zr S S Zr S S Zr S O Ir Ir O O O O Ir Ir O O O O Ir Ir O O O O Ir Ir O O O O Ir Ir O O O O Ir Ir O O O O Ir Ir O O O O Ir Ir O O O O Ir Ir O O O O Ir Ir O O O O Ir Ir O O O O Ir Ir O O O O Ir Ir O O O O Ir Ir O O O O Ir Ir O O O O Ir Ir O O O", "substrate_atoms": 84, "positions_from_the_learned_potential_A": [[-9.2, 1.05, 7.09], [-11.04, -0.01, 8.52], [-11.03, 2.12, 9.96], [-9.19, 1.06, 12.88], [-11.03, -0.0, 14.32], [-11.03, 2.12, 15.76], [-9.19, 1.06, 18.74], [-11.03, -0.0, 20.18], [-11.03, 2.12, 21.62], [-9.23, 1.08, 24.38], [-10.99, 0.05, 25.93], [-10.99, 2.06, 27.64], [-5.52, 1.05, 7.09], [-7.36, -0.01, 8.52], [-7.36, 2.12, 9.96], [-5.52, 1.06, 12.88], [-7.36, 0.0, 14.32], [-7.36, 2.12, 15.76], [-5.52, 1.06, 18.74], [-7.36, 0.0, 20.18], [-7.36, 2.12, 21.62], [-5.35, 1.05, 24.51], [-7.4, 0.08, 25.74], [-7.42, 2.11, 27.15], [-7.36, 4.24, 7.09], [-9.2, 3.17, 8.52], [-9.19, -1.07, 9.96], [-7.36, 4.25, 12.88], [-9.19, 3.19, 14.32], [-9.19, -1.06, 15.76], [-7.36, 4.25, 18.74], [-9.19, 3.19, 20.18], [-9.19, -1.06, 21.62], [-7.25, 4.27, 24.39], [-9.09, 3.27, 25.76], [-9.07, -1.07, 27.15], [-1.84, 1.05, 7.09], [-3.68, -0.01, 8.52], [-3.68, 2.12, 9.96], [-1.84, 1.06, 12.88], [-3.68, 0.0, 14.32], [-3.68, 2.12, 15.76], [-1.84, 1.06, 18.74], [-3.68, 0.0, 20.18], [-3.68, 2.12, 21.62], [-1.81, 1.17, 25.15], [-3.83, -0.03, 26.14], [-4.26, 2.0, 27.76], [-3.68, 4.24, 7.09], [-5.52, 3.17, 8.52], [-5.52, -1.07, 9.96], [-3.68, 4.25, 12.88], [-5.52, 3.19, 14.32], [-5.52, -1.06, 15.76], [-3.68, 4.25, 18.74], [-5.52, 3.19, 20.18], [-5.52, -1.06, 21.62], [-3.41, 4.15, 24.99], [-5.5, 3.24, 25.94], [-5.5, -1.13, 27.64], [-11.03, -2.13, 7.09], [-0.0, 6.36, 8.52], [-0.0, 2.12, 9.96], [-11.03, -2.12, 12.88], [0.0, 0.0, 14.32], [0.0, 2.12, 15.76], [-11.03, -2.12, 18.74], [0.0, 0.0, 20.18], [0.0, 2.12, 21.62], [-11.14, -2.14, 24.51], [-12.66, 3.15, 26.14], [-12.23, -1.19, 27.76], [-0.0, 4.24, 7.09], [-1.84, 3.17, 8.52], [-1.84, 5.3, 9.96], [0.0, 4.25, 12.88], [-1.84, 3.19, 14.32], [-1.84, 5.31, 15.76], [0.0, 4.25, 18.74], [-1.84, 3.19, 20.18], [-1.84, 5.31, 21.62], [-0.2, 4.15, 24.98], [-1.8, 2.76, 27.06], [-1.81, 5.27, 27.49], [-5.02, -1.0, 40.91], [-1.79, 5.37, 39.69], [-5.01, 3.78, 39.78], [-3.02, 3.78, 39.83], [-0.57, 3.78, 39.82], [-5.01, -1.0, 38.53], [-1.8, 5.37, 37.78], [-5.01, -1.0, 36.59], [-1.79, 3.77, 36.59], [-12.68, 0.59, 36.6], [-3.78, 3.78, 36.59], [-1.79, 5.37, 35.38], [-5.01, -1.01, 34.63], [-1.79, 5.38, 33.44], [-5.01, 3.77, 33.39], [-3.03, 3.78, 33.42], [-0.56, 3.78, 33.42], [-4.99, -1.01, 32.16], [-1.79, 5.39, 31.51], [-5.06, -1.03, 30.18], [-1.8, 3.78, 30.34], [-12.69, 0.59, 30.21], [-3.77, 3.77, 30.21], [-1.79, 5.38, 29.12], [-11.46, 2.19, 40.91], [-8.23, 2.18, 39.69], [-11.44, 0.59, 39.78], [-9.45, 0.59, 39.83], [-7.0, 0.59, 39.82], [-11.44, 2.18, 38.53], [-8.24, 2.18, 37.78], [-11.45, 2.18, 36.59], [-8.23, 0.59, 36.59], [-6.24, 0.59, 36.6], [-10.21, 0.59, 36.59], [-8.23, 2.18, 35.38], [-11.44, 2.18, 34.63], [-8.23, 2.18, 33.44], [-11.44, 0.59, 33.39], [-9.46, 0.59, 33.43], [-6.99, 0.58, 33.43], [-11.48, 2.18, 32.16], [-8.25, 2.17, 31.53], [-11.41, 2.16, 30.18], [-8.23, 0.57, 30.32], [-6.24, 0.59, 30.21], [-10.22, 0.54, 30.2], [-8.38, 2.16, 29.2], [-5.02, 2.19, 40.91], [-1.79, 2.18, 39.69], [-5.01, 0.59, 39.78], [-3.02, 0.59, 39.83], [-0.57, 0.59, 39.82], [-5.01, 2.18, 38.53], [-1.8, 2.18, 37.78], [-5.01, 2.18, 36.59], [-1.79, 0.59, 36.59], [-12.68, -2.6, 36.6], [-3.78, 0.59, 36.59], [-1.79, 2.18, 35.38], [-5.01, 2.18, 34.63], [-1.79, 2.19, 33.44], [-5.01, 0.59, 33.39], [-3.03, 0.6, 33.43], [-0.55, 0.6, 33.43], [-5.07, 2.18, 32.17], [-1.8, 2.19, 31.51], [-4.96, 2.15, 30.19], [-1.8, 0.62, 30.31], [-12.69, -2.62, 30.24], [-3.77, 0.56, 30.24], [-1.8, 2.24, 29.04], [-11.46, -1.0, 40.91], [-8.23, -1.0, 39.69], [-11.44, -2.59, 39.78], [-9.45, 3.78, 39.83], [-7.0, 3.78, 39.82], [-11.44, -1.0, 38.53], [-8.24, -1.0, 37.78], [-11.45, -1.0, 36.59], [-8.23, 3.77, 36.59], [-6.24, 3.77, 36.6], [-10.21, 3.78, 36.59], [-8.23, -1.0, 35.38], [-11.44, -1.01, 34.63], [-8.23, -1.01, 33.44], [-11.44, -2.6, 33.39], [-9.46, 3.76, 33.43], [-6.99, 3.77, 33.43], [-11.39, -1.01, 32.17], [-8.21, -1.02, 31.53], [-11.51, -1.03, 30.19], [-8.23, 3.76, 30.31], [-6.24, 3.72, 30.2], [-10.22, 3.78, 30.2], [-8.09, -1.02, 29.2]], "relaxed_positions_A": [[-9.2, 1.05, 7.09], [-11.04, -0.01, 8.52], [-11.03, 2.12, 9.96], [-9.19, 1.06, 12.88], [-11.03, 0.0, 14.32], [-11.03, 2.12, 15.76], [-9.19, 1.06, 18.74], [-11.03, 0.0, 20.18], [-11.03, 2.12, 21.62], [-9.3, 1.14, 24.41], [-10.98, 0.05, 26.0], [-11.01, 2.06, 27.71], [-5.52, 1.05, 7.09], [-7.36, -0.01, 8.52], [-7.36, 2.12, 9.96], [-5.52, 1.06, 12.88], [-7.36, 0.0, 14.32], [-7.36, 2.12, 15.76], [-5.52, 1.06, 18.74], [-7.36, 0.0, 20.18], [-7.36, 2.12, 21.62], [-5.35, 1.08, 24.53], [-7.45, 0.16, 25.74], [-7.45, 2.14, 27.19], [-7.36, 4.24, 7.09], [-9.2, 3.17, 8.52], [-9.19, -1.07, 9.96], [-7.36, 4.25, 12.88], [-9.19, 3.19, 14.32], [-9.19, -1.06, 15.76], [-7.36, 4.25, 18.74], [-9.19, 3.19, 20.18], [-9.19, -1.06, 21.62], [-7.19, 4.32, 24.41], [-9.04, 3.34, 25.74], [-9.04, -1.05, 27.19], [-1.84, 1.05, 7.09], [-3.68, -0.01, 8.52], [-3.68, 2.12, 9.96], [-1.84, 1.06, 12.88], [-3.68, 0.0, 14.32], [-3.68, 2.12, 15.76], [-1.84, 1.06, 18.74], [-3.68, 0.0, 20.18], [-3.68, 2.12, 21.62], [-1.81, 1.19, 25.22], [-3.87, -0.01, 26.16], [-4.27, 2.0, 27.83], [-3.68, 4.24, 7.09], [-5.52, 3.17, 8.52], [-5.52, -1.07, 9.96], [-3.68, 4.25, 12.88], [-5.52, 3.19, 14.32], [-5.52, -1.06, 15.76], [-3.68, 4.25, 18.74], [-5.52, 3.19, 20.18], [-5.52, -1.06, 21.62], [-3.44, 4.17, 25.01], [-5.51, 3.24, 26.0], [-5.48, -1.12, 27.71], [-11.03, -2.13, 7.09], [-0.0, 6.36, 8.52], [-0.0, 2.12, 9.96], [-11.03, -2.12, 12.88], [0.0, 0.0, 14.32], [0.0, 2.12, 15.76], [-11.03, -2.12, 18.74], [0.0, 0.0, 20.18], [0.0, 2.12, 21.62], [-11.14, -2.11, 24.53], [-12.62, 3.16, 26.15], [-12.21, -1.19, 27.82], [-0.0, 4.24, 7.09], [-1.84, 3.17, 8.52], [-1.84, 5.3, 9.96], [0.0, 4.25, 12.88], [-1.84, 3.19, 14.32], [-1.84, 5.31, 15.76], [0.0, 4.25, 18.74], [-1.84, 3.19, 20.18], [-1.84, 5.31, 21.62], [-0.17, 4.17, 25.0], [-1.8, 2.78, 27.16], [-1.81, 5.3, 27.52], [-5.03, -1.02, 40.88], [-1.8, 5.35, 39.66], [-5.02, 3.76, 39.75], [-3.02, 3.76, 39.8], [-0.57, 3.76, 39.79], [-5.01, -1.02, 38.5], [-1.81, 5.35, 37.75], [-5.02, -1.02, 36.56], [-1.8, 3.75, 36.56], [-12.69, 0.57, 36.57], [-3.78, 3.76, 36.56], [-1.8, 5.35, 35.35], [-5.01, -1.02, 34.6], [-1.8, 5.35, 33.42], [-5.02, 3.75, 33.38], [-3.03, 3.76, 33.41], [-0.56, 3.76, 33.41], [-5.0, -1.03, 32.16], [-1.8, 5.36, 31.5], [-5.06, -1.05, 30.18], [-1.8, 3.76, 30.33], [-12.69, 0.57, 30.23], [-3.78, 3.76, 30.23], [-1.78, 5.38, 29.15], [-11.46, 2.17, 40.88], [-8.23, 2.17, 39.66], [-11.45, 0.57, 39.75], [-9.46, 0.57, 39.8], [-7.01, 0.57, 39.79], [-11.45, 2.17, 38.5], [-8.24, 2.16, 37.75], [-11.45, 2.17, 36.56], [-8.23, 0.57, 36.56], [-6.25, 0.57, 36.57], [-10.22, 0.57, 36.56], [-8.23, 2.16, 35.35], [-11.45, 2.16, 34.6], [-8.23, 2.16, 33.42], [-11.45, 0.57, 33.38], [-9.46, 0.57, 33.41], [-7.0, 0.56, 33.41], [-11.46, 2.16, 32.16], [-8.25, 2.15, 31.5], [-11.41, 2.14, 30.18], [-8.23, 0.55, 30.31], [-6.26, 0.57, 30.23], [-10.21, 0.52, 30.22], [-8.35, 2.15, 29.17], [-5.03, 2.17, 40.88], [-1.8, 2.17, 39.66], [-5.02, 0.57, 39.75], [-3.02, 0.57, 39.8], [-0.57, 0.57, 39.79], [-5.01, 2.17, 38.5], [-1.81, 2.16, 37.75], [-5.02, 2.17, 36.56], [-1.8, 0.57, 36.56], [-12.69, -2.61, 36.57], [-3.78, 0.57, 36.56], [-1.8, 2.16, 35.35], [-5.01, 2.16, 34.6], [-1.8, 2.17, 33.43], [-5.02, 0.57, 33.38], [-3.03, 0.58, 33.41], [-0.56, 0.58, 33.41], [-5.06, 2.16, 32.17], [-1.8, 2.17, 31.5], [-4.97, 2.14, 30.18], [-1.8, 0.6, 30.33], [-12.69, -2.64, 30.28], [-3.77, 0.54, 30.27], [-1.8, 2.18, 29.07], [-11.46, -1.02, 40.88], [-8.23, -1.02, 39.66], [-11.45, -2.61, 39.75], [-9.46, 3.76, 39.8], [-7.01, 3.76, 39.79], [-11.45, -1.02, 38.5], [-8.24, -1.02, 37.75], [-11.45, -1.02, 36.56], [-8.23, 3.75, 36.56], [-6.25, 3.76, 36.57], [-10.22, 3.76, 36.56], [-8.23, -1.02, 35.35], [-11.45, -1.02, 34.6], [-8.23, -1.03, 33.42], [-11.45, -2.62, 33.38], [-9.46, 3.75, 33.41], [-7.0, 3.75, 33.41], [-11.4, -1.02, 32.17], [-8.22, -1.04, 31.5], [-11.5, -1.05, 30.18], [-8.24, 3.74, 30.31], [-6.26, 3.71, 30.22], [-10.21, 3.75, 30.22], [-8.12, -1.04, 29.17]], "largest_force_eV_per_A": 0.071}, "notes_on_the_results": {"warnings": ["The Fermi level has reached r²SCAN's own conduction band, whose carriers hold it back, so the barriers are less sure. The edges are read just behind the relaxed atoms."]}, "run_times": ["structure search with the learned potential PET-MAD and D3 (180 atoms): 534 s on 16 vCPUs (AMD EPYC).", "r²SCAN+rVV10 potentials and edges of a bulk crystal in our DFT code (3 atoms): 11 s on 16 vCPUs (Intel Xeon).", "HSE06 band edges of a bulk crystal in our DFT code (3 atoms): 8 s on 16 vCPUs (AMD EPYC).", "r²SCAN+rVV10 relaxation of a slab in our DFT code, 3 runs (84 to 180 atoms): 134 to 584 s each on 16 vCPUs (AMD EPYC).", "r²SCAN+rVV10 single point of a slab in our DFT code (180 atoms): 238 s on 60 vCPUs (AMD EPYC).", "r²SCAN+rVV10 single point of a slab in our DFT code, 2 runs (84 to 96 atoms): 134 to 140 s each on 16 vCPUs (AMD EPYC, Intel Xeon)."]}